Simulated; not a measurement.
{"formula": "Pt3In2Si", "space_group": "Cmcm", "property": "Bader charges", "method": {"name": "r²SCAN, with Bader's analysis of the density", "program": "our DFT code", "known_error": "In our tests on over 100 crystals, our DFT code's and VASP's mean charges of an element differed by 0.01 e in the median, and by about 0.3 e at most, in perchlorates, where our DFT code's match a calculation with all the electrons."}, "notes": ["A Bader charge is not an oxidation state: in a salt it's usually smaller, and in an alloy it also counts how the atoms share the space.", "Our own script averages the atoms' charges, and gives any maximum of the density on a bond between two like atoms of a non-metal or metalloid to those atoms.", "Electrons between the atoms, as in an electride, count as an atom's unless the density has a maximum there.", "The values leave out spin–orbit coupling."], "structure": {"cell": {"a": 11.822, "b": 6.739, "c": 5.516}, "sites": [["Pt", "4a", 0, 0, 0], ["Pt", "8e", 0.3715, 0, 0], ["In", "8g", 0.1843, 0.1546, 0.25], ["Si", "4c", 0, 0.6965, 0.25]], "relaxed_in": "r²SCAN", "starting_structure": "a guess, made by putting other elements into another crystal's structure, and relaxing or resizing it with learned potentials"}, "values": {"mean_charges_e": {"Pt": -0.99, "In": 0.86, "Si": 1.25}, "mean_basin_volumes_Å3": {"Pt": 21.7, "In": 17.2, "Si": 10.3}}, "ground_state": {"method": "r²SCAN", "program": "our DFT code", "energy_above_hull_meV_per_atom": 0, "magnetic_order": "none"}, "run_times": {"this_property": ["Our DFT code, r²SCAN single point with Bader charges (12 atoms, 420 k-points): 16 s on 16 vCPUs (AMD EPYC)."]}}